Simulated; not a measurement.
{"formula": "Cs4PaSe4", "space_group": "I-42m", "property": "effective masses", "method": {"name": "r²SCAN+rVV10 without spin–orbit coupling or phonons, as the bare bands' conductivity masses, averaged over each edge's carriers at 300 K", "program": "The DFT code and BoltzTraP2 26.3.1"}, "notes": ["A carrier's mass is the harmonic mean over directions.", "The distance to the next band is the least at one k-point, among the states within 0.1 eV of the edge.", "A density-of-states mass is that of one band with both spins which would hold as many carriers.", "The moments are held in their order, which a real crystal may have lost at 300 K. Another order, even of nearly the same energy, can halve or double a heavy mass.", "Values are capped at 50 mₑ. A heavier mass is only rough, and the interpolation's noise can make it far too light.", "In reality an actinide's 5f bands are much changed by spin–orbit coupling and by correlation, which are left out, so the figures for any edge that is made of them are only a rough guide.", "Coordinates of k are in the reciprocal axes of the conventional cell.", "The remaining notes are on the crystal's structure and ground state.", "Few compounds of Pa have been made, so a missing competing phase is likelier than usual.", "A partly filled 5f shell has several states in r²SCAN, and a calculation can end in one that is up to 0.1 eV per atom above the lowest, with another gap and another ranking of the magnetic orders.", "r²SCAN puts the filled 5f levels of protactinium too high and the empty ones too low, so the real gap may be much wider than r²SCAN's.", "With spin–orbit coupling a gap in r²SCAN+rVV10 is usually too narrow, so it needn't be nearer the real one than the gap without.", "r²SCAN+rVV10 can choose the wrong magnetic order, or give one to a crystal that really has none."], "caution": "Some of these results are doubtful; see the notes after them.", "structure": {"cell": {"a": 7.375, "c": 14.611}, "sites": [["Cs", "8i", 0.1937, 0.1937, 0.3554], ["Pa", "2a", 0, 0, 0], ["Se", "8i", 0.2093, 0.2093, 0.1094]], "relaxed_in": "r²SCAN+rVV10", "starting_structure": "a guess, made by putting other elements into a known structure and scaling its cell"}, "values": {"electron_mass_mₑ": "over 50", "electron_masses_by_direction_mₑ": {"in the ab plane": "over 50", "along c": "over 50"}, "electron_density_of_states_mass_mₑ": 20, "effective_density_of_conduction_states_at_300_K_per_cm3": 2.2e+21, "conduction_bottom_at": "zone-boundary point k = (0.5, 0, 0.5)", "distance_to_the_next_conduction_band_of_its_spin_eV": 0.0, "distance_to_the_conduction_bottom_of_the_other_spin_eV": 0.56, "hole_mass_mₑ": 27, "hole_masses_by_direction_mₑ": {"in the ab plane": 22, "along c": 45}, "hole_density_of_states_mass_mₑ": 12, "effective_density_of_valence_states_at_300_K_per_cm3": 1e+21, "valence_top_at": "near k = (0.3, 0, 1)", "distance_to_the_next_valence_band_of_its_spin_eV": 1.56, "distance_to_the_valence_top_of_the_other_spin_eV": 1.58}, "ground_state": {"method": "r²SCAN+rVV10", "program": "dft", "energy_above_hull_meV_per_atom": 87, "magnetic_order": "ferromagnetic", "kind_of_order_is_decided_in_this_method": false}, "notes_on_the_results": {"notes": ["Electrons, whose edge lies at the zone-boundary point k = (0.5, 0, 0.5): 60 mₑ in the ab plane and 200 along c, with a harmonic mean of 78. Their density-of-states mass, that of one band with both spins which would hold as many carriers as all their valleys do, is 19.8 mₑ. At the edge's own wavevector, the next band of its spin lies 0.04 eV higher. Among the states within 0.1 eV of the edge, that vertical distance falls to zero. The other spin's edge lies about 0.56 eV higher.", "The valence band comes within 0.02 eV of its top at the zone-boundary point k = (0.5, 0, 0.5) too.", "HSE06 puts the conduction bottom at Γ, so the electrons' masses may differ from these.", "HSE06 puts the valence top at zone-boundary point k = (0, 0, 1), so the holes' masses may differ from these.", "The gap of these bands, 0.87 eV, is well under HSE06's, 2.57, so their edges may be other states than the real ones, or have other shapes.", "The remaining notes are on the crystal's structure and ground state.", "The ground state's moments on protactinium are the spins alone, without the orbital moments that spin–orbit coupling brings. The real moments on protactinium, and their order, may be quite different, or they may vanish.", "The magnetic order is undecided, since the lowest states are too close to rank with confidence. The spins lie 7.4 Å or more apart and hardly couple, so they would be paramagnetic at all but the lowest temperatures."], "on_the_method": {"known_error": "We have no test on magnets or on bands as narrow as its electrons' and holes', whose masses depend strongly on the functional, and whose real carriers often hop as small polarons."}}, "run_times": {"this_property": ["r²SCAN+rVV10 single point with band energies, 4 runs (9 atoms, 128 k-points, spin-polarised): from 16 s (bands at 20 k-points) to 58 s (bands at 320 k-points) on 16 vCPUs (Intel Xeon), summing to 2.6 min.", "r²SCAN+rVV10 single point with band energies (9 atoms, 128 k-points, bands at 1 k-point, spin-polarised): 66 s on 4 vCPUs (Intel Xeon).", "BoltzTraP2, band interpolation and Boltzmann transport (9 atoms, 4 bands, 45 irreducible k-points): 3 s on 4 vCPUs (Intel Xeon).", "Together these used 46 vCPU-minutes."]}}